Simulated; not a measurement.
{"material": "Pa-3 PdAs₂(111) on Fm-3m Li₂Se(111)", "family": "metals on semiconductors and insulators", "design": {"substrate": "Li2Se", "film": "PdAs2", "fit": 1}, "method": "One abrupt interface between two stoichiometric slabs in vacuum, at 0 K, with the film strained to the substrate. Indices are on the axes of each space group's standard setting. Each crystal was relaxed beforehand in r²SCAN+rVV10 in VASP. The learned potential PET-MAD ranked its faces and endings, and with D3 chose the arrangement, and but for magnetic metals and some other magnets set the film's thinning and inner displacements and each slab's far face, which DFT holds as they are. r²SCAN+rVV10 in our DFT code (PAW, 480 eV, dipole correction) relaxed up to 6 Å on each side of the interface, and the same atoms of each slab alone, for up to three pairs of endings. The values are those of the pair with the highest work of separation less the cost of its two cuts, which is the potential's less what the bare slabs gain in DFT. Band edges are those of the unstrained bulk crystals in HSE06, plus any spin–orbit shift from r²SCAN in VASP, lined up by the atoms' potentials in each slab's middle, and followed to the interface along any field there.", "check_against_measurements": {"summary": "The barriers were compared with published measurements on 249 pairs, whatever face was measured and with a pair's two barriers related by its measured gap, and were 0.45 eV off for electrons and 0.53 for holes (root mean square), with the largest misses on wide gaps. Their differences between two substrates under one metal beat predicting none, though for electrons only narrowly without the gaps of over 5 eV, but those between two metals on one substrate didn't: they were 0.44 eV off against 0.38, though 70% of those measured at 0.2 eV or more had the right sign. The works were compared with those of 62 pairs, mostly from liquid drops on ceramics or glass and then raised by 28% (the median by which the solid metals' calculated surface energies exceed their liquids' measured surface tensions), and were 0.76 J/m² too high on average, most of all on nitrides, SiC and diamond, and their differences were worse than predicting none (1.04 against 0.54 J/m²). The dipole is unchecked. Where two metals' barriers were calculated to differ by 0.65 eV or more, the measured difference was typically a third of that, so a ranking of metals is the calculation's, and may not hold in real contacts. The 25 electron barriers that were calculated at 0.6 eV or less, with 1.5 eV or more for holes, were 0.5 eV too low on average. About a fifth of the library was added after this comparison: most of its magnets, ordered alloys and semimetals, every crystal of over 24 atoms, and those with Pr, Nd or a noble gas. Eleven electron barriers with those metals, seven of them Cr's, were then 0.77 eV off, or 0.43 without Cr on BN, which was 2.2 eV too low. Three more were stopped unfinished.", "properties": {"electron barrier": {"bar": "missed, with an error in a change of substrate of 0.63 eV, against a bar of 0.40 and 1.31 for predicting no change", "least_change_taken_as_resolved": "0.65 eV"}, "hole barrier": {"bar": "missed, with an error in a change of substrate of 0.80 eV, against a bar of 0.40 and 1.71 for predicting no change", "least_change_taken_as_resolved": "0.8 eV"}}, "failed": {"a barrier's change between two metals on one substrate": "an error of 0.44 eV, against a bar of 0.40 and 0.38 for predicting no change", "work of separation": "an error in a change of 1.04 J/m², against a bar of 0.45 and 0.54 for predicting no change"}}, "known_limit": "Against measurements of liquid metals on crystals with a gap, this method's works of separation did worse than predicting no change. They are those of ideal, clean faces, and can be many times the measured ones, above all on diamond, SiC and nitrides. Our DFT code often warns that a k-mesh, which is shifted off Γ, lacks the crystal's symmetry. For 107 bulk crystals with that warning, the HSE06 gaps were within 0.1 eV of VASP's. Its effect on the slabs is untested.", "warnings": ["Nothing tests how far the two crystals would react in time, or whether this interface could be grown. Other faces, endings or oxygen contents can give very different values."], "substrate": {"formula": "Li2Se", "space_group": "Fm-3m", "lattice_lengths_A": [5.954, 5.954, 5.954], "face": "(111)", "cells_in_the_ending": 1, "outer_planes_before_relaxing": "Li, Se at 0.9 Å, Li at 1.7 Å", "on_the_relaxed_bare_face": "each element's outermost atom lies at a depth of 0.0 Å for Li and 0.7 Å for Se", "hse06_gap_eV": 3.68, "r2scan_rvv10_gap_without_spin_orbit_coupling_eV": 3.4, "spin_orbit_coupling_included": true, "bare_ionisation_energy_eV": 4.91, "bare_electron_affinity_eV": 1.24}, "film": {"formula": "PdAs2", "space_group": "Pa-3", "lattice_lengths_A": [6.01, 6.01, 6.01], "face": "(111)", "cells_in_the_ending": 1, "outer_planes_before_relaxing": "As, Pd₄ at 0.5 Å, As at 1.0 Å, As₃ at 1.9 Å", "on_the_relaxed_bare_face": "each element's outermost atom lies at a depth of 0.0 Å for As and 0.6 Å for Pd", "note": "The lattice lengths are the unstrained crystal's, and the bare levels the strained film's.", "bare_work_function_eV": 4.52}, "fit": "1 cell of PdAs₂(111) on 4 of Li₂Se(111), with [01-1] along [10-1], in 61.4 Å² and 120 atoms; the film is strained by −0.9% and −0.9% in the plane and +0.9% along its normal", "values": {"electron_barrier_eV": 1.67, "hole_barrier_eV": 2.0, "work_of_separation_J_per_m2": 0.9, "shortest_distance_across_A": 2.53, "interface_dipole_eV": 1.61}, "standard_errors": {}, "definitions": {"electron_barrier_eV": "The substrate's conduction edge less the Fermi level.", "hole_barrier_eV": "The Fermi level less the substrate's valence edge.", "work_of_separation_J_per_m2": "The energy to part the interface into two relaxed slabs, with the film still strained.", "shortest_distance_across_A": "The shortest distance between an atom of the substrate and one of the film.", "interface_dipole_eV": "How far joining raises the film's levels against the substrate's, from where a common vacuum level puts them."}, "search": ["the learned potential PET-MAD, with D3's dispersion, relaxed 48 placings of 3 pairs of endings, and has a work of separation of 1.10 J/m² for this one", "Li₂Se ends, before relaxing and in one cell of its face, in Li, Se at 0.9 Å, Li at 1.7 Å", "PdAs₂ ends, before relaxing and in one cell of its face, in As, Pd₄ at 0.5 Å, As at 1.0 Å, As₃ at 1.9 Å"], "other_endings": ["in the same DFT with PdAs₂ ending in As₃, As at 0.8 Å, Pd₄ at 1.3 Å, As at 1.9 Å, which ranks 0.48 J/m² behind: electron barrier 3.04 eV, hole barrier 0.64 eV, dipole +0.61 eV and work of separation 0.56 J/m², with a bare work function of 4.89 eV for PdAs₂ and Pd–Li nearest across (its joined cell's furthest atom, of As, moved 1.08 Å)", "in the same DFT with PdAs₂ ending in As₃, As₃ at 0.8 Å, As at 1.6 Å, Pd₄ at 2.1 Å, which ranks 0.55 J/m² behind: electron barrier 3.15 eV, hole barrier 0.53 eV, dipole +0.55 eV and work of separation 0.35 J/m², with a bare work function of 4.94 eV for PdAs₂ and As–Li nearest across (its joined cell's furthest atom, of As, moved 1.55 Å; less sure, for a rearranged joined cell)"], "bonding": "shortest distance across 2.53 Å (As–Li, the film's atom first); contacts within 1.17 times their covalent radii and 0.7 Å of both atoms' shortest: As–Li 6.5 per nm² at 2.53–2.78 Å, Pd–Se 6.5 per nm² at 2.61–2.75 Å, Pd–Li 14.7 per nm² at 2.90–3.01 Å", "structure": {"cell_A": [[8.42, 0.0, 0.0], [-4.21, 7.292, 0.0], [0.0, 0.0, 48.0]], "symbols": "Li Se Li Li Se Li Li Se Li Li Se Li Li Se Li Li Se Li Li Se Li Li Se Li Li Se Li Li Se Li Li Se Li Li Se Li Li Se Li Li Se Li Li Se Li Li Se Li Li Se Li Li Se Li Li Se Li Li Se Li Li Se Li Li Se Li Li Se Li Li Se Li As As As As As As As Pd Pd Pd Pd As As As As As As As As Pd Pd Pd Pd As As As As As As As As Pd Pd Pd Pd As As As As As As As As Pd Pd Pd Pd As", "substrate_atoms": 72, "positions_from_the_learned_potential_A": [[0.0, 0.0, 7.43], [2.11, 1.22, 8.11], [0.0, 2.44, 9.0], [2.1, 1.21, 10.69], [-0.0, 2.43, 11.56], [0.0, 0.0, 12.41], [0.0, 2.43, 14.13], [0.0, 0.0, 14.98], [2.1, 1.22, 15.84], [0.0, 0.0, 17.56], [2.1, 1.22, 18.42], [0.0, 2.43, 19.28], [2.1, 1.22, 21.0], [-0.0, 2.43, 21.87], [4.21, 7.29, 22.67], [-0.01, 2.43, 24.45], [4.19, 7.27, 25.25], [2.11, 1.18, 26.3], [-2.1, 3.65, 7.43], [0.0, 4.86, 8.11], [-2.1, 6.08, 9.0], [-0.0, 4.86, 10.69], [-2.11, 6.08, 11.56], [-2.1, 3.65, 12.41], [-2.1, 6.08, 14.13], [-2.1, 3.65, 14.98], [0.0, 4.86, 15.84], [-2.1, 3.65, 17.56], [-0.0, 4.86, 18.42], [-2.1, 6.08, 19.28], [-0.0, 4.86, 21.0], [-2.11, 6.08, 21.87], [6.31, 3.65, 22.67], [-2.09, 6.09, 24.43], [6.3, 3.66, 25.25], [0.03, 4.9, 26.31], [4.21, 0.0, 7.43], [6.32, 1.22, 8.11], [4.21, 2.44, 9.0], [6.31, 1.21, 10.69], [4.21, 2.43, 11.56], [4.21, 0.0, 12.41], [4.21, 2.43, 14.13], [4.21, 0.0, 14.98], [6.32, 1.22, 15.84], [4.21, 0.0, 17.56], [6.32, 1.22, 18.42], [4.21, 2.43, 19.28], [6.32, 1.22, 21.0], [4.21, 2.43, 21.87], [4.21, 0.0, 22.67], [4.21, 2.4, 24.43], [-0.0, 7.29, 25.27], [6.27, 1.23, 26.31], [2.11, 3.65, 7.43], [4.21, 4.86, 8.11], [2.11, 6.08, 9.0], [4.21, 4.86, 10.69], [2.1, 6.08, 11.56], [2.1, 3.65, 12.41], [2.1, 6.08, 14.13], [2.1, 3.65, 14.98], [4.21, 4.86, 15.84], [2.1, 3.65, 17.56], [4.21, 4.86, 18.42], [2.1, 6.08, 19.28], [4.21, 4.86, 21.0], [2.1, 6.08, 21.87], [2.1, 3.65, 22.67], [2.08, 6.09, 24.43], [2.12, 3.64, 25.25], [4.2, 4.86, 25.92], [2.55, 7.23, 40.56], [3.01, 2.24, 40.56], [-1.31, 5.14, 40.57], [5.29, 1.75, 39.64], [2.18, 0.06, 39.64], [0.99, 5.51, 39.64], [4.22, 4.87, 39.21], [4.22, 0.01, 38.18], [2.19, 3.58, 38.47], [-2.07, 3.75, 38.47], [4.12, 7.27, 38.47], [0.01, 2.44, 37.91], [-1.16, 5.5, 36.99], [2.15, 7.19, 36.99], [3.25, 1.92, 36.99], [-3.13, 6.66, 36.27], [2.14, 4.89, 36.27], [5.24, 3.05, 36.27], [0.01, 2.44, 35.43], [4.22, 4.87, 34.89], [6.32, 1.22, 34.89], [2.11, 1.22, 34.89], [0.01, 4.87, 34.89], [4.22, 0.01, 34.35], [3.1, 3.09, 33.54], [-2.1, 4.78, 33.54], [3.24, 6.73, 33.54], [1.13, 4.22, 32.73], [6.34, 2.52, 32.73], [0.99, 0.58, 32.73], [4.22, 0.01, 31.93], [0.01, 2.44, 31.38], [-2.1, 6.1, 31.39], [2.11, 6.07, 31.38], [4.24, 2.44, 31.39], [4.22, 4.87, 30.84], [7.29, 0.66, 30.0], [2.13, 2.34, 30.0], [-0.97, 4.32, 30.0], [5.26, 1.76, 29.17], [2.17, 0.03, 29.17], [1.01, 5.51, 29.18], [4.22, 4.86, 28.44], [4.22, 0.01, 27.85], [2.11, 3.66, 27.91], [6.31, 3.64, 27.9], [-4.19, 7.28, 27.9], [0.01, 2.43, 27.78]], "relaxed_positions_A": [[0.0, 0.0, 7.43], [2.11, 1.22, 8.11], [0.0, 2.44, 9.0], [2.1, 1.21, 10.69], [-0.0, 2.43, 11.56], [0.0, 0.0, 12.41], [0.0, 2.43, 14.13], [0.0, 0.0, 14.98], [2.1, 1.22, 15.84], [0.0, 0.0, 17.56], [2.1, 1.22, 18.42], [0.0, 2.43, 19.28], [2.1, 1.22, 21.0], [0.0, 2.43, 21.88], [4.21, 7.29, 22.69], [0.01, 2.43, 24.52], [4.2, 7.24, 25.27], [2.1, 1.19, 26.29], [-2.1, 3.65, 7.43], [0.0, 4.86, 8.11], [-2.1, 6.08, 9.0], [-0.0, 4.86, 10.69], [-2.11, 6.08, 11.56], [-2.1, 3.65, 12.41], [-2.1, 6.08, 14.13], [-2.1, 3.65, 14.98], [0.0, 4.86, 15.84], [-2.1, 3.65, 17.56], [0.0, 4.86, 18.42], [-2.1, 6.08, 19.28], [0.0, 4.86, 21.0], [-2.1, 6.08, 21.85], [6.31, 3.65, 22.69], [-2.08, 6.09, 24.43], [6.28, 3.68, 25.27], [0.04, 4.88, 26.3], [4.21, 0.0, 7.43], [6.32, 1.22, 8.11], [4.21, 2.44, 9.0], [6.31, 1.21, 10.69], [4.21, 2.43, 11.56], [4.21, 0.0, 12.41], [4.21, 2.43, 14.13], [4.21, 0.0, 14.98], [6.32, 1.22, 15.84], [4.21, 0.0, 17.56], [6.32, 1.22, 18.42], [4.21, 2.43, 19.28], [6.32, 1.22, 21.0], [4.21, 2.43, 21.85], [4.21, 0.0, 22.69], [4.21, 2.42, 24.43], [0.0, 7.3, 25.3], [6.29, 1.24, 26.28], [2.11, 3.65, 7.43], [4.21, 4.86, 8.11], [2.11, 6.08, 9.0], [4.21, 4.86, 10.69], [2.1, 6.08, 11.56], [2.1, 3.65, 12.41], [2.1, 6.08, 14.13], [2.1, 3.65, 14.98], [4.21, 4.86, 15.84], [2.1, 3.65, 17.56], [4.21, 4.86, 18.42], [2.1, 6.08, 19.28], [4.21, 4.86, 21.0], [2.1, 6.08, 21.85], [2.11, 3.65, 22.69], [2.09, 6.09, 24.43], [2.16, 3.68, 25.26], [4.21, 4.86, 25.97], [2.54, 7.23, 40.6], [3.0, 2.23, 40.6], [-1.32, 5.13, 40.61], [5.28, 1.74, 39.68], [2.17, 0.05, 39.68], [0.97, 5.5, 39.68], [4.21, 4.86, 39.25], [4.21, 0.0, 38.22], [2.18, 3.58, 38.51], [-2.08, 3.75, 38.51], [4.11, 7.27, 38.51], [-0.0, 2.43, 37.95], [-1.17, 5.5, 37.03], [2.14, 7.18, 37.03], [3.24, 1.91, 37.03], [-3.15, 6.66, 36.31], [2.12, 4.88, 36.31], [5.23, 3.05, 36.31], [-0.0, 2.43, 35.47], [4.21, 4.87, 34.93], [6.31, 1.22, 34.93], [2.1, 1.22, 34.93], [-0.0, 4.86, 34.93], [4.21, 0.0, 34.39], [3.09, 3.09, 33.58], [-2.11, 4.78, 33.58], [3.23, 6.73, 33.58], [1.12, 4.21, 32.79], [6.32, 2.51, 32.8], [0.98, 0.57, 32.79], [4.21, 0.01, 31.97], [-0.0, 2.43, 31.44], [-2.11, 6.09, 31.42], [2.09, 6.07, 31.42], [4.22, 2.43, 31.43], [4.22, 4.87, 30.9], [7.27, 0.68, 30.07], [2.1, 2.32, 30.06], [-0.95, 4.3, 30.06], [5.28, 1.77, 29.24], [2.15, 0.04, 29.2], [0.99, 5.5, 29.2], [4.22, 4.86, 28.5], [4.23, 0.02, 27.91], [2.11, 3.64, 28.0], [6.32, 3.64, 28.01], [-4.23, 7.29, 28.0], [0.0, 2.42, 27.59]], "largest_force_eV_per_A": 0.051}, "run_times": ["structure search with the learned potential PET-MAD and D3 (120 atoms): 386 s on 16 vCPUs (AMD EPYC).", "r²SCAN+rVV10 potentials and edges of a bulk crystal in our DFT code (3 atoms): 9 s on 16 vCPUs (AMD EPYC).", "HSE06 band edges of a bulk crystal in our DFT code (3 atoms): 5 s on 16 vCPUs (AMD EPYC).", "r²SCAN+rVV10 relaxation of a slab in our DFT code, 7 runs (48 to 120 atoms): 27 to 301 s each on 16 vCPUs (AMD EPYC, Intel Xeon).", "r²SCAN+rVV10 single point of a slab in our DFT code, 7 runs (48 to 120 atoms): 79 to 629 s each on 16 vCPUs (AMD EPYC, Intel Xeon)."]}